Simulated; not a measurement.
{"material": "Pna2₁ CdP₂(100) on P3₁21 Te(10-10)", "family": "junctions of semiconductors and insulators", "design": {"substrate": "Te", "film": "CdP2", "fit": 1}, "method": "One abrupt interface between two stoichiometric slabs in vacuum, at 0 K, with the film strained to the substrate. Indices are on the axes of each space group's standard setting. Each crystal was relaxed beforehand in r²SCAN+rVV10 in VASP. The learned potential PET-MAD ranked its faces and endings, and with D3 chose the arrangement, and but for magnetic metals and some other magnets set the film's thinning and inner displacements and each slab's far face, which DFT holds as they are. r²SCAN+rVV10 in our DFT code (PAW, 480 eV, dipole correction) relaxed up to 6 Å on each side of the interface, and the same atoms of each slab alone, for up to three pairs of endings. The values are those of the pair with the highest work of separation less the cost of its two cuts, which is the potential's less what the bare slabs gain in DFT. Band edges are those of the unstrained bulk crystals in HSE06, plus any spin–orbit shift from r²SCAN in VASP, lined up by the atoms' potentials in each slab's middle, and followed to the interface along any field there.", "check_against_measurements": {"summary": "The valence offsets were compared with published measurements on 103 pairs, whatever face was measured, and the conduction offsets on 40, many of them derived from measured gaps. They were 0.91 and 0.93 eV off (root mean square). Half of the valence offsets were within 0.38 eV, but 19 missed by over 1 eV, and the worst by 3.9 eV. Sorted afterwards, those with a face that is said to be made neutral by a partly filled plane, or with a warning of a field, did no better than predicting no change, and those with a gap of over 6 eV were about 1.2 eV off. The work and the dipole are unchecked. About a fifth of the library was added after this comparison: most of its magnets, ordered alloys and semimetals, every crystal of over 24 atoms, and those with Pr, Nd or a noble gas.", "properties": {"valence offset": {"bar": "missed, with a mean error in a change of 0.92 eV, against a bar of 0.35 and 1.76 for predicting no change", "least_change_taken_as_resolved": "0.95 eV"}, "conduction offset": {"bar": "missed, with a mean error in a change of 0.70 eV, against a bar of 0.35 and 1.42 for predicting no change", "least_change_taken_as_resolved": "0.95 eV"}}}, "warnings": ["Nothing tests how far the two crystals would react in time, or whether this interface could be grown. Other faces, endings or oxygen contents can give very different values."], "substrate": {"formula": "Te", "space_group": "P3_121", "lattice_lengths_A": [4.467, 4.467, 5.95], "face": "(10-10)", "cells_in_the_ending": 1, "outer_planes_before_relaxing": "Te, Te at 1.0 Å, Te at 2.1 Å", "hse06_gap_eV": 0.41, "r2scan_rvv10_gap_without_spin_orbit_coupling_eV": 0.34, "spin_orbit_coupling_included": true, "bare_ionisation_energy_eV": 4.7, "bare_electron_affinity_eV": 4.29}, "film": {"formula": "CdP2", "space_group": "Pna2_1", "lattice_lengths_A": [9.919, 5.402, 5.17], "face": "(100)", "cells_in_the_ending": 1, "outer_planes_before_relaxing": "Cd, P at 0.3 Å, P₂ at 1.5 Å, P at 2.7 Å", "on_the_relaxed_bare_face": "each element's outermost atom lies at a depth of 0.0 Å for P and 0.2 Å for Cd", "note": "The lattice lengths are the unstrained crystal's, and the bare levels the strained film's.", "hse06_gap_eV": 2.12, "r2scan_rvv10_gap_without_spin_orbit_coupling_eV": 1.6, "spin_orbit_coupling_included": true, "bare_ionisation_energy_eV": 4.97, "bare_electron_affinity_eV": 2.85}, "fit": "6 cells of CdP₂(100) on 6 of Te(10-10), with [01-1] along [1-21-3], in 159.5 Å² and 252 atoms; the film is strained by −0.4% and −4.4% in the plane and +2.2% along its normal", "values": {"valence_offset_eV": -0.25, "conduction_offset_eV": 1.46, "work_of_separation_J_per_m2": 0.43, "shortest_distance_across_A": 2.99, "interface_dipole_eV": 0.02, "alignment": "straddling (type I), with the lower conduction edge in Te and the higher valence edge in Te"}, "standard_errors": {}, "definitions": {"valence_offset_eV": "The film's valence edge less the substrate's.", "conduction_offset_eV": "The film's conduction edge less the substrate's.", "work_of_separation_J_per_m2": "The energy to part the interface into two relaxed slabs, with the film still strained.", "shortest_distance_across_A": "The shortest distance between an atom of the substrate and one of the film.", "interface_dipole_eV": "How far joining raises the film's levels against the substrate's, from where a common vacuum level puts them."}, "search": ["the learned potential PET-MAD, with D3's dispersion, relaxed 32 placings, and has a work of separation of 0.54 J/m² for this one", "Te ends, before relaxing and in one cell of its face, in Te, Te at 1.0 Å, Te at 2.1 Å", "CdP₂ ends, before relaxing and in one cell of its face, in Cd, P at 0.3 Å, P₂ at 1.5 Å, P at 2.7 Å"], "other_endings": [], "bonding": "shortest distance across 2.99 Å (Cd–Te, the film's atom first); contacts within 1.17 times their covalent radii and 0.7 Å of both atoms' shortest: Cd–Te 3.8 per nm² at 2.99–3.10 Å", "structure": {"cell_A": [[4.467, 5.95, 0.0], [-17.866, 11.901, 0.0], [0.0, 0.0, 56.0]], "symbols": "Te Te Te Te Te Te Te Te Te Te Te Te Te Te Te Te Te Te Te Te Te Te Te Te Te Te Te Te Te Te Te Te Te Te Te Te Te Te Te Te Te Te Te Te Te Te Te Te Te Te Te Te Te Te Te Te Te Te Te Te Te Te Te Te Te Te Te Te Te Te Te Te Te Te Te Te Te Te Te Te Te Te Te Te Te Te Te Te Te Te Te Te Te Te Te Te Te Te Te Te Te Te Te Te Te Te Te Te Cd P P P P Cd Cd P P P P Cd Cd P P P P Cd Cd P P P P Cd Cd P P P P Cd Cd P P P P Cd Cd P P P P Cd Cd P P P P Cd Cd P P P P Cd Cd P P P P Cd Cd P P P P Cd Cd P P P P Cd Cd P P P P Cd Cd P P P P Cd Cd P P P P Cd Cd P P P P Cd Cd P P P P Cd Cd P P P P Cd Cd P P P P Cd Cd P P P P Cd Cd P P P P Cd Cd P P P P Cd Cd P P P P Cd Cd P P P P Cd", "substrate_atoms": 108, "positions_from_the_learned_potential_A": [[-10.65, 11.79, 7.1], [-12.33, 13.8, 8.01], [-10.58, 15.78, 9.12], [-12.83, 11.89, 11.02], [-10.12, 13.88, 12.03], [-12.81, 15.87, 13.06], [-10.57, 11.9, 14.88], [-12.35, 13.88, 15.9], [-10.57, 15.87, 16.93], [-12.81, 11.9, 18.74], [-10.12, 13.88, 19.77], [-12.81, 15.87, 20.8], [-10.57, 11.9, 22.61], [-12.35, 13.88, 23.64], [-10.57, 15.94, 24.71], [-12.53, 12.22, 26.53], [-9.89, 13.99, 27.6], [-12.03, 16.22, 28.8], [-6.18, 5.84, 7.1], [-7.86, 7.85, 8.01], [-6.12, 9.83, 9.12], [-8.36, 5.94, 11.02], [-5.65, 7.93, 12.03], [-8.34, 9.92, 13.06], [-6.11, 5.95, 14.88], [-7.88, 7.93, 15.9], [-6.11, 9.92, 16.93], [-8.34, 5.95, 18.74], [-5.65, 7.93, 19.77], [-8.34, 9.92, 20.8], [-6.11, 5.95, 22.61], [-7.88, 7.93, 23.64], [-6.09, 9.91, 24.63], [-8.39, 5.96, 26.45], [-5.96, 8.0, 27.52], [-8.43, 9.95, 28.43], [-6.18, 11.79, 7.1], [-7.86, 13.8, 8.01], [-10.58, 9.83, 9.12], [-8.36, 11.89, 11.02], [-10.12, 7.93, 12.03], [-12.81, 9.92, 13.06], [-6.11, 11.9, 14.88], [-7.88, 13.88, 15.9], [-10.57, 9.92, 16.93], [-8.34, 11.9, 18.74], [-10.12, 7.93, 19.77], [-12.81, 9.92, 20.8], [-6.11, 11.9, 22.61], [-7.88, 13.88, 23.64], [-10.6, 9.96, 24.68], [-8.23, 12.01, 26.44], [-10.24, 7.9, 27.47], [-12.39, 9.86, 28.53], [-1.72, 5.84, 7.1], [-3.4, 7.85, 8.01], [-1.65, 9.83, 9.12], [-3.89, 5.94, 11.02], [-1.18, 7.93, 12.03], [-3.87, 9.92, 13.06], [-1.64, 5.95, 14.88], [-3.42, 7.93, 15.9], [-1.64, 9.92, 16.93], [-3.87, 5.95, 18.74], [-1.18, 7.93, 19.77], [-3.87, 9.92, 20.8], [-1.64, 5.95, 22.61], [-3.42, 7.93, 23.64], [-1.62, 9.89, 24.61], [-4.11, 6.08, 26.51], [-1.54, 7.97, 27.55], [-4.3, 10.1, 28.54], [-15.12, 11.79, 7.1], [1.07, 1.9, 8.01], [2.82, 3.88, 9.12], [-17.29, 11.89, 11.02], [-14.58, 13.88, 12.03], [0.59, 3.97, 13.06], [-15.04, 11.9, 14.88], [1.05, 1.98, 15.9], [2.83, 3.97, 16.93], [-17.27, 11.9, 18.74], [-14.58, 13.88, 19.77], [0.59, 3.97, 20.8], [-15.04, 11.9, 22.61], [1.05, 1.98, 23.64], [2.75, 4.01, 24.7], [-16.98, 12.08, 26.67], [-13.88, 14.12, 28.11], [0.66, 4.27, 28.56], [2.75, 5.84, 7.1], [1.07, 7.85, 8.01], [-1.65, 3.88, 9.12], [0.57, 5.94, 11.02], [-1.18, 1.98, 12.03], [-3.87, 3.97, 13.06], [2.83, 5.95, 14.88], [1.05, 7.93, 15.9], [-1.64, 3.97, 16.93], [0.59, 5.95, 18.74], [-1.18, 1.98, 19.77], [-3.87, 3.97, 20.8], [2.83, 5.95, 22.61], [1.05, 7.93, 23.64], [-1.69, 3.95, 24.66], [0.34, 6.17, 26.5], [-0.88, 1.86, 28.11], [-4.28, 4.09, 28.51], [-3.98, 7.15, 48.68], [-5.53, 5.15, 48.9], [-6.98, 6.04, 47.58], [-5.05, 9.03, 47.42], [-6.37, 7.73, 46.31], [-8.46, 9.14, 45.94], [-5.5, 7.16, 44.02], [-3.4, 5.74, 43.67], [-7.25, 5.99, 42.53], [-4.84, 9.05, 42.41], [-8.41, 7.32, 41.25], [-6.88, 9.37, 40.86], [-3.9, 7.38, 39.0], [-5.44, 5.34, 38.61], [-7.08, 6.07, 37.44], [-5.02, 8.96, 37.33], [-6.37, 7.72, 36.19], [-8.48, 9.14, 35.83], [-5.47, 7.16, 33.88], [-3.36, 5.74, 33.55], [-7.21, 6.03, 32.35], [-4.74, 9.03, 32.28], [-8.43, 7.22, 30.99], [-6.87, 9.32, 30.92], [1.97, 3.18, 48.68], [0.43, 1.18, 48.9], [-1.03, 2.07, 47.58], [0.9, 5.06, 47.42], [-0.42, 3.76, 46.31], [-2.5, 5.17, 45.94], [0.45, 3.2, 44.02], [-15.31, 13.67, 43.67], [-1.3, 2.02, 42.53], [1.12, 5.08, 42.41], [-2.45, 3.35, 41.25], [-0.92, 5.4, 40.86], [2.06, 3.41, 39.0], [0.52, 1.37, 38.61], [-1.12, 2.1, 37.44], [0.94, 5.0, 37.33], [-0.41, 3.76, 36.19], [-2.52, 5.17, 35.83], [0.46, 3.15, 33.92], [-15.31, 13.67, 33.55], [-1.32, 2.0, 32.48], [1.15, 5.04, 32.36], [-2.55, 3.19, 31.13], [-0.94, 5.19, 30.85], [-3.24, 2.19, 48.68], [-0.32, 6.14, 48.9], [-1.77, 7.03, 47.58], [-4.31, 4.07, 47.42], [-1.16, 8.72, 46.31], [-3.25, 10.13, 45.94], [-0.29, 8.15, 44.02], [1.81, 6.73, 43.67], [-2.04, 6.98, 42.53], [-4.09, 4.09, 42.41], [-3.2, 8.31, 41.25], [-6.13, 4.41, 40.86], [-3.16, 2.42, 39.0], [-0.22, 6.33, 38.61], [-1.86, 7.06, 37.44], [-4.27, 4.0, 37.33], [-1.16, 8.71, 36.19], [-3.26, 10.13, 35.83], [-0.3, 8.11, 33.91], [1.8, 6.71, 33.59], [-2.01, 6.96, 32.38], [-4.07, 4.05, 32.37], [-3.21, 8.16, 31.02], [-6.11, 4.3, 30.8], [-9.94, 11.11, 48.68], [-11.48, 9.12, 48.9], [-12.94, 10.01, 47.58], [-11.01, 13.0, 47.42], [-12.33, 11.69, 46.31], [-14.41, 13.11, 45.94], [-11.46, 11.13, 44.02], [-9.35, 9.71, 43.67], [-13.21, 9.95, 42.53], [-10.79, 13.01, 42.41], [-14.36, 11.29, 41.25], [-12.83, 13.33, 40.86], [-9.86, 11.35, 39.0], [-11.39, 9.31, 38.61], [-13.03, 10.04, 37.44], [-10.97, 12.93, 37.33], [-12.32, 11.69, 36.19], [-14.43, 13.11, 35.83], [-11.45, 11.16, 33.87], [-9.34, 9.74, 33.55], [-13.28, 10.01, 32.5], [-10.78, 13.04, 32.23], [-14.44, 11.2, 31.09], [-12.91, 13.28, 30.78], [-15.15, 10.12, 48.68], [-12.23, 14.08, 48.9], [-13.68, 14.97, 47.58], [-16.22, 12.01, 47.42], [-13.07, 16.65, 46.31], [2.71, 6.17, 45.94], [-12.2, 16.09, 44.02], [-10.1, 14.67, 43.67], [-13.95, 14.91, 42.53], [-16.0, 12.02, 42.41], [2.76, 4.35, 41.25], [-0.18, 0.44, 40.86], [-15.07, 10.35, 39.0], [-12.14, 14.26, 38.61], [-13.78, 14.99, 37.44], [-16.18, 11.94, 37.33], [-13.07, 16.65, 36.19], [2.69, 6.16, 35.83], [-12.24, 16.13, 33.87], [-10.17, 14.69, 33.57], [-13.97, 14.94, 32.43], [-16.03, 12.06, 32.25], [2.68, 4.26, 31.09], [-0.27, 0.43, 30.71], [-9.19, 6.16, 48.68], [-6.27, 10.11, 48.9], [-7.73, 11.0, 47.58], [-10.26, 8.04, 47.42], [-7.12, 12.69, 46.31], [-9.2, 14.1, 45.94], [-6.25, 12.12, 44.02], [-4.14, 10.7, 43.67], [-8.0, 10.95, 42.53], [-10.05, 8.06, 42.41], [-9.15, 12.28, 41.25], [-12.09, 8.37, 40.86], [-9.11, 6.39, 39.0], [-6.18, 10.3, 38.61], [-7.82, 11.03, 37.44], [-10.23, 7.97, 37.33], [-7.11, 12.68, 36.19], [-9.22, 14.1, 35.83], [-6.17, 12.14, 33.89], [-4.07, 10.72, 33.51], [-8.01, 11.04, 32.45], [-9.95, 8.06, 32.27], [-9.19, 12.22, 31.04], [-12.1, 8.34, 30.95]], "relaxed_positions_A": [[-10.65, 11.79, 7.1], [-12.33, 13.8, 8.01], [-10.58, 15.78, 9.12], [-12.83, 11.89, 11.02], [-10.12, 13.88, 12.03], [-12.81, 15.87, 13.06], [-10.57, 11.9, 14.88], [-12.35, 13.88, 15.9], [-10.57, 15.87, 16.93], [-12.81, 11.9, 18.74], [-10.12, 13.88, 19.77], [-12.81, 15.87, 20.8], [-10.57, 11.9, 22.61], [-12.35, 13.88, 23.64], [-10.56, 15.91, 24.66], [-12.55, 12.08, 26.58], [-9.95, 13.95, 27.51], [-11.97, 16.14, 28.91], [-6.18, 5.84, 7.1], [-7.86, 7.85, 8.01], [-6.12, 9.83, 9.12], [-8.36, 5.94, 11.02], [-5.65, 7.93, 12.03], [-8.34, 9.92, 13.06], [-6.11, 5.95, 14.88], [-7.88, 7.93, 15.9], [-6.11, 9.92, 16.93], [-8.34, 5.95, 18.74], [-5.65, 7.93, 19.77], [-8.34, 9.92, 20.8], [-6.11, 5.95, 22.61], [-7.88, 7.93, 23.64], [-6.07, 9.91, 24.63], [-8.39, 5.9, 26.4], [-5.98, 7.94, 27.42], [-8.43, 9.9, 28.35], [-6.18, 11.79, 7.1], [-7.86, 13.8, 8.01], [-10.58, 9.83, 9.12], [-8.36, 11.89, 11.02], [-10.12, 7.93, 12.03], [-12.81, 9.92, 13.06], [-6.11, 11.9, 14.88], [-7.88, 13.88, 15.9], [-10.57, 9.92, 16.93], [-8.34, 11.9, 18.74], [-10.12, 7.93, 19.77], [-12.81, 9.92, 20.8], [-6.11, 11.9, 22.61], [-7.88, 13.88, 23.64], [-10.56, 9.94, 24.65], [-8.24, 11.92, 26.4], [-10.24, 7.85, 27.37], [-12.49, 9.89, 28.41], [-1.72, 5.84, 7.1], [-3.4, 7.85, 8.01], [-1.65, 9.83, 9.12], [-3.89, 5.94, 11.02], [-1.18, 7.93, 12.03], [-3.87, 9.92, 13.06], [-1.64, 5.95, 14.88], [-3.42, 7.93, 15.9], [-1.64, 9.92, 16.93], [-3.87, 5.95, 18.74], [-1.18, 7.93, 19.77], [-3.87, 9.92, 20.8], [-1.64, 5.95, 22.61], [-3.42, 7.93, 23.64], [-1.61, 9.91, 24.63], [-4.08, 6.0, 26.47], [-1.57, 7.89, 27.47], [-4.17, 9.93, 28.42], [-15.12, 11.79, 7.1], [1.07, 1.9, 8.01], [2.82, 3.88, 9.12], [-17.29, 11.89, 11.02], [-14.58, 13.88, 12.03], [0.59, 3.97, 13.06], [-15.04, 11.9, 14.88], [1.05, 1.98, 15.9], [2.83, 3.97, 16.93], [-17.27, 11.9, 18.74], [-14.58, 13.88, 19.77], [0.59, 3.97, 20.8], [-15.04, 11.9, 22.61], [1.05, 1.98, 23.64], [2.8, 3.99, 24.64], [-16.94, 12.05, 26.79], [-13.96, 14.06, 28.05], [0.73, 4.15, 28.59], [2.75, 5.84, 7.1], [1.07, 7.85, 8.01], [-1.65, 3.88, 9.12], [0.57, 5.94, 11.02], [-1.18, 1.98, 12.03], [-3.87, 3.97, 13.06], [2.83, 5.95, 14.88], [1.05, 7.93, 15.9], [-1.64, 3.97, 16.93], [0.59, 5.95, 18.74], [-1.18, 1.98, 19.77], [-3.87, 3.97, 20.8], [2.83, 5.95, 22.61], [1.05, 7.93, 23.64], [-1.65, 3.98, 24.64], [0.38, 6.09, 26.52], [-0.89, 1.85, 28.08], [-4.29, 4.02, 28.46], [-3.99, 7.17, 48.67], [-5.53, 5.18, 48.89], [-6.98, 6.07, 47.56], [-5.06, 9.06, 47.4], [-6.38, 7.75, 46.3], [-8.46, 9.17, 45.93], [-5.51, 7.19, 44.01], [-3.4, 5.77, 43.65], [-7.26, 6.01, 42.52], [-4.84, 9.07, 42.4], [-8.41, 7.35, 41.23], [-6.88, 9.39, 40.85], [-3.9, 7.4, 38.98], [-5.44, 5.36, 38.6], [-7.08, 6.09, 37.43], [-5.02, 8.99, 37.31], [-6.37, 7.75, 36.18], [-8.48, 9.16, 35.81], [-5.47, 7.19, 33.87], [-3.36, 5.78, 33.52], [-7.23, 6.07, 32.31], [-4.77, 9.08, 32.26], [-8.5, 7.21, 30.92], [-6.93, 9.27, 30.98], [1.97, 3.21, 48.67], [0.42, 1.21, 48.89], [-1.03, 2.1, 47.56], [0.9, 5.09, 47.4], [-0.42, 3.78, 46.3], [-2.51, 5.2, 45.93], [0.45, 3.22, 44.01], [-15.31, 13.7, 43.65], [-1.3, 2.04, 42.52], [1.11, 5.11, 42.4], [-2.46, 3.38, 41.23], [-0.93, 5.42, 40.85], [2.05, 3.44, 38.98], [0.52, 1.4, 38.6], [-1.12, 2.13, 37.43], [0.94, 5.02, 37.31], [-0.42, 3.78, 36.18], [-2.52, 5.2, 35.81], [0.45, 3.18, 33.9], [-15.31, 13.68, 33.5], [-1.36, 2.05, 32.45], [1.08, 5.09, 32.33], [-2.61, 3.18, 31.07], [-1.02, 5.19, 30.85], [-3.24, 2.21, 48.67], [-0.32, 6.17, 48.89], [-1.77, 7.06, 47.56], [-4.31, 4.1, 47.4], [-1.17, 8.74, 46.3], [-3.25, 10.16, 45.93], [-0.3, 8.18, 44.01], [1.81, 6.76, 43.65], [-2.04, 7.0, 42.52], [-4.1, 4.11, 42.4], [-3.2, 8.34, 41.23], [-6.14, 4.43, 40.85], [-3.16, 2.45, 38.98], [-0.23, 6.36, 38.6], [-1.87, 7.09, 37.43], [-4.28, 4.03, 37.31], [-1.16, 8.74, 36.18], [-3.27, 10.16, 35.81], [-0.34, 8.14, 33.88], [1.78, 6.74, 33.58], [-2.05, 7.01, 32.3], [-4.1, 4.09, 32.34], [-3.29, 8.21, 30.95], [-6.14, 4.3, 30.83], [-9.94, 11.14, 48.67], [-11.49, 9.14, 48.89], [-12.94, 10.03, 47.56], [-11.01, 13.02, 47.4], [-12.33, 11.72, 46.3], [-14.42, 13.13, 45.93], [-11.46, 11.15, 44.01], [-9.36, 9.73, 43.65], [-13.21, 9.98, 42.52], [-10.8, 13.04, 42.4], [-14.37, 11.31, 41.23], [-12.84, 13.36, 40.85], [-9.86, 11.37, 38.98], [-11.4, 9.33, 38.6], [-13.04, 10.06, 37.43], [-10.98, 12.96, 37.31], [-12.33, 11.71, 36.18], [-14.43, 13.13, 35.81], [-11.48, 11.19, 33.84], [-9.35, 9.78, 33.51], [-13.32, 10.04, 32.4], [-10.82, 13.06, 32.17], [-14.49, 11.25, 31.0], [-12.93, 13.31, 30.75], [-15.15, 10.15, 48.67], [-12.23, 14.1, 48.89], [-13.68, 14.99, 47.56], [-16.22, 12.03, 47.4], [-13.08, 16.68, 46.3], [2.71, 6.19, 45.93], [-12.21, 16.11, 44.01], [-10.1, 14.69, 43.65], [-13.96, 14.94, 42.52], [-16.01, 12.05, 42.4], [2.75, 4.37, 41.23], [-0.18, 0.46, 40.85], [-15.07, 10.38, 38.98], [-12.14, 14.29, 38.6], [-13.78, 15.02, 37.43], [-16.19, 11.96, 37.31], [-13.07, 16.67, 36.18], [2.69, 6.19, 35.81], [-12.26, 16.14, 33.85], [-10.17, 14.69, 33.51], [-14.01, 14.97, 32.36], [-16.07, 12.08, 32.21], [2.61, 4.3, 31.05], [-0.33, 0.44, 30.77], [-9.2, 6.18, 48.67], [-6.28, 10.14, 48.89], [-7.73, 11.03, 47.56], [-10.27, 8.06, 47.4], [-7.12, 12.71, 46.3], [-9.21, 14.13, 45.93], [-6.25, 12.15, 44.01], [-4.15, 10.72, 43.65], [-8.0, 10.97, 42.52], [-10.05, 8.08, 42.4], [-9.16, 12.3, 41.23], [-12.09, 8.4, 40.85], [-9.12, 6.41, 38.98], [-6.18, 10.32, 38.6], [-7.82, 11.05, 37.43], [-10.23, 8.0, 37.31], [-7.12, 12.71, 36.18], [-9.22, 14.12, 35.81], [-6.19, 12.17, 33.86], [-4.07, 10.76, 33.49], [-8.04, 11.09, 32.39], [-9.97, 8.1, 32.22], [-9.27, 12.19, 30.92], [-12.16, 8.25, 31.01]], "largest_force_eV_per_A": 0.038}, "run_times": ["structure search with the learned potential PET-MAD and D3 (252 atoms): 420 s on 16 vCPUs (Intel Xeon).", "r²SCAN+rVV10 potentials and edges of a bulk crystal in our DFT code, 2 runs (3 to 12 atoms): 4 to 7 s each on 16 vCPUs (AMD EPYC).", "HSE06 band edges of a bulk crystal in our DFT code, 2 runs (3 to 12 atoms): 7 to 13 s each on 16 vCPUs (AMD EPYC).", "r²SCAN+rVV10 relaxation of a slab in our DFT code, 3 runs (108 to 252 atoms): 166 to 1,673 s each on 16 vCPUs (AMD EPYC, Intel Xeon).", "r²SCAN+rVV10 single point of a slab in our DFT code (252 atoms): 331 s on 60 vCPUs (AMD EPYC).", "r²SCAN+rVV10 single point of a slab in our DFT code, 2 runs (108 to 144 atoms): 169 to 245 s each on 16 vCPUs (AMD EPYC, Intel Xeon)."]}